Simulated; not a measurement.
{"formula": "Rb7NaBe2O6", "space_group": "P-1", "property": "orbital make-up of the electronic states", "method": {"name": "r²SCAN, with Löwdin's projections of the states", "program": "our DFT code", "known_error": "In our tests on 61 crystals, our DFT code and VASP agreed within 0.05 eV on a centre and 1 point on a share nine times in ten, but another choice of orbitals often changes a share by 10 to 60% of itself, and typically moves a centre by 0.1 eV, or by 0.3 for an early metal's d and 0.7 for a metal's p."}, "notes": ["Our DFT code projects the states on free atoms' orbitals, made orthogonal by Löwdin's method, and our own script averages over energy, so counts and shares are approximate.", "A shell's centre is the mean energy of the middle 80% of its filled states, over all its element's atoms, and its marks are the means around their 10% and 90% points. Its count includes its share of the bonds, so a formally empty shell has one too.", "What a shell has below the lowest energy that is counted, as in the 2s bands of N, O and F, is left out, so its count can be short.", "Energies are from the valence-band top, and states are counted down to −12 eV, or −17 for Rb 4p. A shell may have gaps between its marks, so its centre is a mean and needn't be a level. Weight in a distant band can pull a mark far out, and the centre too.", "The shares of the highest filled and the lowest empty state are means over any states that are degenerate with them. Those within 0.3 eV can differ, since a flatter band nearby can outweigh that state.", "These states are calculated without spin–orbit coupling, which would split Rb 4p.", "The remaining notes are on the crystal's structure and ground state.", "The gap in r²SCAN is typically 20 to 30% too narrow, by our tests."], "caution": "Some of these results are doubtful; see the notes after them.", "values": {"filled_shells": {"Rb 4p": {"electrons_per_atom": 5.9, "centre_eV": -10.79, "lower_mark_eV": -11.5, "upper_mark_eV": -10.3}, "O 2p": {"electrons_per_atom": 5.3, "centre_eV": -1.1, "lower_mark_eV": -2.4, "upper_mark_eV": -0.2}}, "shares_within_0.3_eV_of_the_valence_band_top_percent": {"O 2p": 95, "the rest": 5}, "shares_within_0.3_eV_of_the_conduction_band_bottom_percent": {"O 2p": 4, "the rest": 96}, "shares_of_the_highest_filled_state_percent": {"O 2p": 95, "the rest": 5}, "shares_of_the_lowest_empty_state_percent": {"O 2p": 1, "the rest": 99}}, "structure": {"cell": {"a": 7.004, "b": 9.05, "c": 10.726, "alpha": 105.42, "beta": 93.79, "gamma": 108.45}, "sites": [["Rb", "2i", 0.0345, 0.3938, 0.331], ["Rb", "2i", 0.0271, 0.0172, 0.318], ["Rb", "2i", 0.0744, 0.8383, 0.0119], ["Rb", "2i", 0.3204, 0.5668, 0.1005], ["Rb", "2i", 0.4582, 0.9804, 0.8165], ["Rb", "2i", 0.4393, 0.1589, 0.5827], ["Rb", "2i", 0.451, 0.6193, 0.6378], ["Na", "2i", 0.1823, 0.381, 0.7903], ["Be", "2i", 0.0911, 0.7535, 0.4354], ["Be", "2i", 0.3956, 0.2482, 0.0588], ["O", "2i", 0.162, 0.7426, 0.2971], ["O", "2i", 0.1456, 0.3095, 0.5603], ["O", "2i", 0.2493, 0.8197, 0.5658], ["O", "2i", 0.2483, 0.1887, 0.1545], ["O", "2i", 0.304, 0.2388, 0.9162], ["O", "2i", 0.3647, 0.6805, 0.8908]], "relaxed_in": "r²SCAN", "starting_structure": "a guess, made by putting other elements into another crystal's structure, and relaxing or resizing it with learned potentials"}, "ground_state": {"method": "r²SCAN", "program": "our DFT code", "energy_above_hull_meV_per_atom": 4, "magnetic_order": "none"}, "notes_on_the_results": {"notes": ["The highest energy at which Rb 4p holds most of the states is −10.12 eV, and the next band begins 7.40 eV above that.", "The rest of the states lies in shells that aren't named, such as most elements' outer s, or in no orbital, as between the atoms. At the conduction-band bottom it is so large that the named shells are a poor description. Most metals' empty p shells aren't projected on, so their neighbours' counts and shares take in part of that weight."]}, "run_times": {"this_property": ["Our DFT code, r²SCAN single point with density of states (32 atoms, 36 k-points, 378-point k-mesh for the density of states): 4.0 min on 16 vCPUs (Intel Xeon)."]}}